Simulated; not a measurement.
{"material": "Fd-3m La₂Zr₂O₇(110) on R-3m RbDyO₂(10-14)", "family": "junctions of semiconductors and insulators", "design": {"substrate": "RbDyO2", "film": "La2Zr2O7", "fit": 1}, "method": "One abrupt interface between two stoichiometric slabs in vacuum, at 0 K, with the film strained to the substrate. Indices are on the axes of each space group's standard setting. Each crystal was relaxed beforehand in r²SCAN+rVV10 in VASP. The learned potential PET-MAD ranked its faces and endings, and with D3 chose the arrangement, and but for magnetic metals and some other magnets set the film's thinning and inner displacements and each slab's far face, which DFT holds as they are. r²SCAN+rVV10 in our DFT code (PAW, 480 eV, dipole correction) relaxed up to 6 Å on each side of the interface, and the same atoms of each slab alone, for up to three pairs of endings. The values are those of the pair with the highest work of separation less the cost of its two cuts, which is the potential's less what the bare slabs gain in DFT. Band edges are those of the unstrained bulk crystals in HSE06, plus any spin–orbit shift from r²SCAN in VASP, lined up by the atoms' potentials in each slab's middle, and followed to the interface along any field there.", "check_against_measurements": {"summary": "The valence offsets were compared with published measurements on 103 pairs, whatever face was measured, and the conduction offsets on 40, many of them derived from measured gaps. They were 0.91 and 0.93 eV off (root mean square). Half of the valence offsets were within 0.38 eV, but 19 missed by over 1 eV, and the worst by 3.9 eV. Sorted afterwards, those with a face that is said to be made neutral by a partly filled plane, or with a warning of a field, did no better than predicting no change, and those with a gap of over 6 eV were about 1.2 eV off. The work and the dipole are unchecked. About a fifth of the library was added after this comparison: most of its magnets, ordered alloys and semimetals, every crystal of over 24 atoms, and those with Pr, Nd or a noble gas.", "properties": {"valence offset": {"bar": "missed, with a mean error in a change of 0.92 eV, against a bar of 0.35 and 1.76 for predicting no change", "least_change_taken_as_resolved": "0.95 eV"}, "conduction offset": {"bar": "missed, with a mean error in a change of 0.70 eV, against a bar of 0.35 and 1.42 for predicting no change", "least_change_taken_as_resolved": "0.95 eV"}}}, "known_limit": "Where our DFT code holds a lanthanide's 4f shell in the core, it uses pslibrary's PAW files with an added f projector. That projector was set by agreement with VASP, so a repeat in VASP isn't wholly independent. Our DFT code often warns that a k-mesh, which is shifted off Γ, lacks the crystal's symmetry. For 107 bulk crystals with that warning, the HSE06 gaps were within 0.1 eV of VASP's. Its effect on the slabs is untested.", "warnings": ["The 4f electrons of Dy are held in the core, as for a trivalent atom, by pslibrary's PAW files with an added f projector that was set by agreement with VASP.", "Nothing tests how far the two crystals would react in time, or whether this interface could be grown. Other faces, endings or oxygen contents can give very different values."], "caution": "Some of these results are doubtful; see the notes after them.", "substrate": {"formula": "RbDyO2", "space_group": "R-3m", "lattice_lengths_A": [3.466, 3.466, 19.428], "face": "(10-14)", "cells_in_the_ending": 1, "outer_planes_before_relaxing": "RbDyO, O at 0.5 Å, RbDyO at 2.7 Å", "on_the_relaxed_bare_face": "each element's outermost atom lies at a depth of 0.0 Å for Rb, 0.2 Å for O and 0.5 Å for Dy", "hse06_gap_eV": 5.04, "r2scan_rvv10_gap_without_spin_orbit_coupling_eV": 4.04, "spin_orbit_coupling_included": true, "bare_ionisation_energy_eV": 4.73, "bare_electron_affinity_eV": -0.31}, "film": {"formula": "La2Zr2O7", "space_group": "Fd-3m", "lattice_lengths_A": [10.784, 10.784, 10.784], "face": "(110)", "cells_in_the_ending": 1, "outer_planes_before_relaxing": "O₂, LaZr at 0.3 Å, O₂ at 0.7 Å, La₂Zr₂O₆ at 2.2 Å (the cut goes through a plane of O₄, and leaves it partly filled, with O₂)", "on_the_relaxed_bare_face": "each element's outermost atom lies at a depth of 0.0 Å for O, 0.2 Å for La and 0.3 Å for Zr", "note": "The lattice lengths are the unstrained crystal's, and the bare levels the strained film's.", "hse06_gap_eV": 5.55, "r2scan_rvv10_gap_without_spin_orbit_coupling_eV": 4.49, "spin_orbit_coupling_included": true, "bare_ionisation_energy_eV": 6.6, "bare_electron_affinity_eV": 1.05}, "fit": "1 cell of La₂Zr₂O₇(110) on 3 of RbDyO₂(10-14), with [1-10] along [20-2-1], in 79.2 Å² and 206 atoms; the film is strained by −0.2% and −3.6% in the plane and +1.7% along its normal", "values": {"valence_offset_eV": -1.16, "conduction_offset_eV": -0.65, "work_of_separation_J_per_m2": 1.09, "shortest_distance_across_A": 2.03, "interface_dipole_eV": 0.71, "alignment": "staggered (type II), with the lower conduction edge in La₂Zr₂O₇ and the higher valence edge in RbDyO₂"}, "standard_errors": {}, "definitions": {"valence_offset_eV": "The film's valence edge less the substrate's.", "conduction_offset_eV": "The film's conduction edge less the substrate's.", "work_of_separation_J_per_m2": "The energy to part the interface into two relaxed slabs, with the film still strained.", "shortest_distance_across_A": "The shortest distance between an atom of the substrate and one of the film.", "interface_dipole_eV": "How far joining raises the film's levels against the substrate's, from where a common vacuum level puts them."}, "search": ["the learned potential PET-MAD, with D3's dispersion, relaxed 32 placings, and has a work of separation of 1.07 J/m² for this one", "RbDyO₂ ends, before relaxing and in one cell of its face, in RbDyO, O at 0.5 Å, RbDyO at 2.7 Å", "La₂Zr₂O₇ ends, before relaxing and in one cell of its face, in O₂, LaZr at 0.3 Å, O₂ at 0.7 Å, La₂Zr₂O₆ at 2.2 Å (the cut goes through a plane of O₄, and leaves it partly filled, with O₂)", "the potential has no spin, and was given Y in place of Dy"], "other_endings": [], "bonding": "shortest distance across 2.03 Å (Zr–O, the film's atom first); contacts within 1.17 times their covalent radii and 0.7 Å of both atoms' shortest: Zr–O 1.3 per nm² at 2.03 Å, O–Dy 2.5 per nm² at 2.28–2.57 Å, La–O 1.3 per nm² at 2.40 Å, O–Rb 5.1 per nm² at 2.58–3.10 Å", "structure": {"cell_A": [[0.0, 7.613, 0.0], [-10.399, 0.0, 0.0], [0.0, 0.0, 53.76]], "symbols": "O Rb Dy O O Rb Dy O O Rb Dy O O Rb Dy O O Rb Dy O O Rb Dy O O Rb Dy O O Rb Dy O O Rb Dy O O Rb Dy O O Rb Dy O O Rb Dy O O Rb Dy O O Rb Dy O O Rb Dy O O Rb Dy O O Rb Dy O O Rb Dy O O Rb Dy O O Rb Dy O O Rb Dy O O Rb Dy O O Rb Dy O O Rb Dy O O O La Zr O O La La Zr Zr O O O O O O O O O O La La Zr Zr O O O O La La Zr Zr O O O O O O O O O O La La Zr Zr O O O O La La Zr Zr O O O O O O O O O O La La Zr Zr O O O O La La Zr Zr O O O O O O O O O O La La Zr Zr O O O O La La Zr Zr O O O O O O O O La Zr O O", "substrate_atoms": 96, "positions_from_the_learned_potential_A": [[-3.47, 6.51, 7.07], [-5.19, 4.13, 6.78], [-5.2, 0.28, 7.33], [-3.47, 1.85, 7.44], [-5.2, 0.47, 9.51], [-3.46, 5.7, 9.72], [-3.47, 2.0, 9.72], [-5.2, 3.46, 10.0], [-3.47, 2.03, 12.05], [-5.2, 7.33, 12.3], [-5.2, 3.53, 12.3], [-3.47, 5.03, 12.55], [-5.2, 3.61, 14.61], [-3.47, 1.3, 14.86], [-3.47, 5.11, 14.86], [-5.2, 6.61, 15.11], [-3.47, 5.19, 17.16], [-5.2, 2.88, 17.41], [-5.2, 6.68, 17.41], [-3.47, 0.57, 17.66], [-5.2, 6.76, 19.71], [-3.47, 4.46, 19.96], [-3.47, 0.65, 19.96], [-5.2, 2.15, 20.21], [-3.47, 0.73, 22.22], [-5.14, 6.07, 22.56], [-5.21, 2.17, 22.53], [-3.48, 3.69, 22.73], [-5.25, 2.34, 24.82], [-6.53, 7.58, 25.16], [-6.81, 3.87, 25.1], [-5.12, 5.21, 25.22], [-0.0, 6.51, 7.07], [-1.72, 4.13, 6.78], [-1.74, 0.28, 7.33], [-0.0, 1.85, 7.44], [-1.73, 0.47, 9.51], [-10.4, 5.7, 9.72], [-0.0, 2.0, 9.72], [-1.73, 3.46, 10.0], [-0.0, 2.03, 12.05], [-1.73, 7.33, 12.3], [-1.73, 3.53, 12.3], [-0.0, 5.03, 12.55], [-1.73, 3.61, 14.61], [-0.0, 1.3, 14.86], [-0.0, 5.11, 14.86], [-1.73, 6.61, 15.11], [-0.0, 5.19, 17.16], [-1.73, 2.88, 17.41], [-1.73, 6.68, 17.41], [-0.0, 0.57, 17.66], [-1.73, 6.76, 19.71], [-0.0, 4.46, 19.96], [-0.0, 0.65, 19.96], [-1.73, 2.15, 20.21], [-10.38, 0.73, 22.25], [-1.82, 6.04, 22.55], [-1.73, 2.18, 22.51], [-10.35, 3.69, 22.81], [-1.72, 2.33, 24.76], [-3.49, 6.65, 26.96], [-3.47, 3.75, 24.92], [-1.81, 5.18, 25.26], [-6.94, 6.51, 7.07], [-8.66, 4.13, 6.78], [-8.67, 0.28, 7.33], [-6.94, 1.85, 7.44], [-8.67, 0.47, 9.51], [-6.93, 5.7, 9.72], [-6.93, 2.0, 9.72], [-8.67, 3.46, 10.0], [-6.93, 2.03, 12.05], [-8.67, 7.33, 12.3], [-8.67, 3.53, 12.3], [-6.93, 5.03, 12.55], [-8.67, 3.61, 14.61], [-6.93, 1.3, 14.86], [-6.93, 5.11, 14.86], [-8.67, 6.61, 15.11], [-6.93, 5.19, 17.16], [-8.67, 2.88, 17.41], [-8.67, 6.68, 17.41], [-6.93, 0.57, 17.66], [-8.67, 6.76, 19.71], [-6.93, 4.46, 19.96], [-6.93, 0.65, 19.96], [-8.67, 2.15, 20.21], [-6.94, 0.72, 22.27], [-8.67, 6.07, 22.63], [-8.66, 2.2, 22.56], [-6.97, 3.71, 22.85], [-8.62, 2.25, 25.09], [-0.45, 7.59, 25.01], [-0.12, 3.81, 25.09], [-8.67, 5.38, 25.4], [-9.96, 3.85, 46.97], [-9.97, 7.25, 46.98], [-8.45, 1.76, 46.77], [-8.85, 5.56, 46.65], [-7.33, 7.05, 46.44], [-7.32, 4.06, 46.43], [-0.9, 7.49, 44.97], [-0.89, 3.63, 44.96], [-6.15, 7.36, 44.8], [-6.15, 3.75, 44.8], [-9.69, 1.75, 44.94], [-2.05, 5.56, 44.83], [-5.21, 5.56, 44.88], [-6.56, 1.75, 45.16], [-9.5, 5.55, 44.8], [-2.41, 1.75, 44.86], [-7.39, 7.16, 43.28], [-4.76, 0.17, 43.32], [-4.76, 3.33, 43.31], [-7.39, 3.96, 43.27], [-3.43, 5.56, 43.03], [-8.79, 1.75, 42.85], [-8.73, 5.56, 42.87], [-3.41, 1.75, 43.05], [-9.95, 3.95, 42.59], [-2.16, 3.32, 42.57], [-2.16, 0.18, 42.56], [-9.95, 7.16, 42.6], [-6.06, 3.65, 41.0], [-6.06, 7.46, 41.0], [-0.86, 3.65, 41.0], [-0.86, 7.46, 41.0], [-4.75, 5.56, 41.0], [-7.38, 1.75, 41.0], [-0.01, 1.75, 41.0], [-1.72, 5.55, 41.0], [-4.3, 1.74, 41.0], [-7.82, 5.56, 41.0], [-2.15, 3.33, 39.39], [-9.97, 3.98, 39.39], [-9.96, 7.14, 39.39], [-2.16, 0.17, 39.39], [-8.66, 1.75, 39.06], [-3.46, 5.56, 39.06], [-3.46, 1.75, 39.06], [-8.66, 5.56, 39.06], [-4.77, 0.17, 38.74], [-7.35, 7.14, 38.74], [-7.36, 3.97, 38.74], [-4.77, 3.34, 38.74], [-0.86, 7.46, 37.13], [-0.86, 3.65, 37.13], [-6.06, 7.46, 37.13], [-6.06, 3.65, 37.12], [-9.95, 1.75, 37.13], [-2.18, 5.56, 37.13], [-5.21, 5.56, 37.12], [-6.92, 1.75, 37.13], [-9.5, 5.55, 37.13], [-2.63, 1.76, 37.13], [-7.35, 7.14, 35.51], [-4.77, 0.17, 35.52], [-4.76, 3.34, 35.51], [-7.36, 3.97, 35.51], [-3.46, 5.56, 35.19], [-8.66, 1.75, 35.19], [-8.66, 5.56, 35.19], [-3.46, 1.75, 35.19], [-9.97, 3.97, 34.86], [-2.15, 3.33, 34.86], [-2.16, 0.17, 34.86], [-9.97, 7.14, 34.86], [-6.06, 3.65, 33.25], [-6.06, 7.46, 33.25], [-0.86, 3.65, 33.25], [-0.86, 7.46, 33.25], [-4.75, 5.56, 33.25], [-7.38, 1.75, 33.25], [-0.01, 1.75, 33.25], [-1.72, 5.55, 33.25], [-4.3, 1.74, 33.25], [-7.82, 5.56, 33.25], [-2.16, 3.32, 31.66], [-9.94, 3.97, 31.69], [-9.94, 7.15, 31.66], [-2.16, 0.18, 31.69], [-8.79, 1.79, 31.43], [-3.43, 5.55, 31.21], [-3.42, 1.75, 31.18], [-8.72, 5.54, 31.33], [-4.75, 0.14, 30.93], [-7.41, 7.21, 30.98], [-7.37, 3.94, 30.91], [-4.74, 3.36, 30.85], [-0.78, 7.48, 29.46], [-0.9, 3.64, 29.31], [-6.18, 7.39, 29.47], [-6.14, 3.76, 29.38], [-9.75, 1.81, 29.41], [-2.13, 5.61, 29.34], [-5.22, 5.59, 29.27], [-6.4, 1.76, 28.99], [-9.46, 5.5, 29.44], [-2.41, 1.7, 29.37], [-7.29, 7.04, 27.8], [-7.24, 4.02, 27.62], [-8.52, 1.74, 27.42], [-8.79, 5.6, 27.42], [-10.04, 3.79, 27.32], [-9.96, 7.32, 27.43]], "relaxed_positions_A": [[-3.47, 6.51, 7.07], [-5.19, 4.13, 6.78], [-5.2, 0.28, 7.33], [-3.47, 1.85, 7.44], [-5.2, 0.47, 9.51], [-3.46, 5.7, 9.72], [-3.47, 2.0, 9.72], [-5.2, 3.46, 10.0], [-3.47, 2.03, 12.05], [-5.2, 7.33, 12.3], [-5.2, 3.53, 12.3], [-3.47, 5.03, 12.55], [-5.2, 3.61, 14.61], [-3.47, 1.3, 14.86], [-3.47, 5.11, 14.86], [-5.2, 6.61, 15.11], [-3.47, 5.19, 17.16], [-5.2, 2.88, 17.41], [-5.2, 6.68, 17.41], [-3.47, 0.57, 17.66], [-5.2, 6.76, 19.71], [-3.47, 4.46, 19.96], [-3.47, 0.65, 19.96], [-5.2, 2.15, 20.21], [-3.47, 0.74, 22.22], [-5.14, 6.07, 22.54], [-5.21, 2.17, 22.52], [-3.47, 3.69, 22.73], [-5.25, 2.35, 24.8], [-6.53, 7.6, 25.13], [-6.81, 3.88, 25.07], [-5.12, 5.22, 25.19], [-0.0, 6.51, 7.07], [-1.72, 4.13, 6.78], [-1.74, 0.28, 7.33], [-0.0, 1.85, 7.44], [-1.73, 0.47, 9.51], [-10.4, 5.7, 9.72], [-0.0, 2.0, 9.72], [-1.73, 3.46, 10.0], [0.0, 2.03, 12.05], [-1.73, 7.33, 12.3], [-1.73, 3.53, 12.3], [0.0, 5.03, 12.55], [-1.73, 3.61, 14.61], [0.0, 1.3, 14.86], [0.0, 5.11, 14.86], [-1.73, 6.61, 15.11], [0.0, 5.19, 17.16], [-1.73, 2.88, 17.41], [-1.73, 6.68, 17.41], [0.0, 0.57, 17.66], [-1.73, 6.76, 19.71], [0.0, 4.46, 19.96], [0.0, 0.65, 19.96], [-1.73, 2.15, 20.21], [-10.39, 0.73, 22.25], [-1.81, 6.05, 22.52], [-1.73, 2.18, 22.5], [-10.36, 3.7, 22.79], [-1.72, 2.34, 24.75], [-3.48, 6.67, 26.91], [-3.47, 3.75, 24.89], [-1.81, 5.19, 25.22], [-6.94, 6.51, 7.07], [-8.66, 4.13, 6.78], [-8.67, 0.28, 7.33], [-6.94, 1.85, 7.44], [-8.67, 0.47, 9.51], [-6.93, 5.7, 9.72], [-6.93, 2.0, 9.72], [-8.67, 3.46, 10.0], [-6.93, 2.03, 12.05], [-8.67, 7.33, 12.3], [-8.67, 3.53, 12.3], [-6.93, 5.03, 12.55], [-8.67, 3.61, 14.61], [-6.93, 1.3, 14.86], [-6.93, 5.11, 14.86], [-8.67, 6.61, 15.11], [-6.93, 5.19, 17.16], [-8.67, 2.88, 17.41], [-8.67, 6.68, 17.41], [-6.93, 0.57, 17.66], [-8.67, 6.76, 19.71], [-6.93, 4.46, 19.96], [-6.93, 0.65, 19.96], [-8.67, 2.15, 20.21], [-6.94, 0.72, 22.27], [-8.67, 6.08, 22.6], [-8.66, 2.2, 22.55], [-6.96, 3.72, 22.84], [-8.62, 2.25, 25.04], [-0.45, 7.6, 24.98], [-0.12, 3.83, 25.06], [-8.67, 5.38, 25.37], [-9.96, 3.85, 46.95], [-9.97, 7.25, 46.95], [-8.45, 1.77, 46.74], [-8.85, 5.56, 46.63], [-7.33, 7.05, 46.41], [-7.32, 4.06, 46.4], [-0.89, 7.49, 44.95], [-0.89, 3.63, 44.94], [-6.15, 7.36, 44.78], [-6.15, 3.75, 44.77], [-9.69, 1.75, 44.91], [-2.05, 5.56, 44.8], [-5.21, 5.56, 44.86], [-6.56, 1.75, 45.14], [-9.5, 5.56, 44.78], [-2.41, 1.75, 44.84], [-7.39, 7.16, 43.25], [-4.76, 0.17, 43.29], [-4.76, 3.34, 43.28], [-7.39, 3.96, 43.25], [-3.42, 5.56, 43.01], [-8.79, 1.75, 42.82], [-8.73, 5.56, 42.84], [-3.41, 1.75, 43.02], [-9.95, 3.96, 42.57], [-2.16, 3.32, 42.54], [-2.16, 0.18, 42.53], [-9.95, 7.16, 42.57], [-6.06, 3.66, 40.98], [-6.06, 7.46, 40.98], [-0.86, 3.65, 40.98], [-0.86, 7.46, 40.97], [-4.75, 5.56, 40.98], [-7.38, 1.75, 40.98], [-0.01, 1.75, 40.97], [-1.72, 5.56, 40.98], [-4.3, 1.74, 40.98], [-7.82, 5.56, 40.98], [-2.15, 3.33, 39.36], [-9.97, 3.98, 39.37], [-9.96, 7.15, 39.36], [-2.16, 0.17, 39.36], [-8.66, 1.75, 39.04], [-3.46, 5.56, 39.04], [-3.46, 1.75, 39.04], [-8.66, 5.56, 39.04], [-4.77, 0.17, 38.71], [-7.35, 7.14, 38.72], [-7.36, 3.97, 38.71], [-4.76, 3.34, 38.71], [-0.86, 7.46, 37.1], [-0.86, 3.66, 37.1], [-6.06, 7.46, 37.1], [-6.06, 3.66, 37.1], [-9.95, 1.75, 37.1], [-2.18, 5.56, 37.1], [-5.21, 5.56, 37.1], [-6.91, 1.75, 37.1], [-9.5, 5.55, 37.1], [-2.62, 1.76, 37.1], [-7.35, 7.14, 35.49], [-4.77, 0.17, 35.49], [-4.76, 3.34, 35.49], [-7.36, 3.97, 35.49], [-3.46, 5.56, 35.16], [-8.66, 1.75, 35.16], [-8.66, 5.56, 35.16], [-3.46, 1.75, 35.16], [-9.97, 3.98, 34.83], [-2.15, 3.33, 34.84], [-2.16, 0.17, 34.83], [-9.96, 7.14, 34.84], [-6.06, 3.66, 33.22], [-6.06, 7.46, 33.22], [-0.86, 3.65, 33.22], [-0.86, 7.46, 33.22], [-4.75, 5.56, 33.22], [-7.38, 1.75, 33.22], [-0.01, 1.75, 33.22], [-1.72, 5.56, 33.22], [-4.3, 1.74, 33.22], [-7.82, 5.56, 33.22], [-2.16, 3.32, 31.63], [-9.94, 3.97, 31.65], [-9.95, 7.15, 31.63], [-2.16, 0.18, 31.66], [-8.78, 1.78, 31.38], [-3.43, 5.56, 31.19], [-3.42, 1.75, 31.15], [-8.72, 5.55, 31.29], [-4.76, 0.13, 30.92], [-7.41, 7.21, 30.95], [-7.38, 3.94, 30.87], [-4.75, 3.36, 30.85], [-0.79, 7.47, 29.41], [-0.89, 3.65, 29.29], [-6.16, 7.39, 29.44], [-6.13, 3.76, 29.35], [-9.76, 1.8, 29.37], [-2.13, 5.6, 29.3], [-5.21, 5.59, 29.24], [-6.41, 1.76, 28.97], [-9.47, 5.5, 29.41], [-2.44, 1.71, 29.34], [-7.29, 7.04, 27.77], [-7.25, 4.01, 27.59], [-8.52, 1.75, 27.39], [-8.79, 5.6, 27.39], [-10.04, 3.79, 27.28], [-9.97, 7.32, 27.39]], "largest_force_eV_per_A": 0.079}, "notes_on_the_results": {"warnings": ["La₂Zr₂O₇'s bare levels, and so the dipole, are those of its partly filled plane, and may be far from a real surface's. So may the line-up, where the crystals hardly bond.", "The joined cell has rearranged, moving an atom of Rb in RbDyO₂ by 2.1 Å, and another search could end elsewhere.", "The crystals have begun to react or mix, and the values include that. These atoms have lost at least half of their shortest bonds to their own crystal, and are bonded to the other: 1 Rb of RbDyO₂ (from O to O)."]}, "run_times": ["structure search with the learned potential PET-MAD and D3 (206 atoms): 534 s on 16 vCPUs (AMD EPYC).", "r²SCAN+rVV10 potentials and edges of a bulk crystal in our DFT code, 2 runs (4 to 22 atoms): 6 to 9 s each on 16 vCPUs (AMD EPYC).", "HSE06 band edges of a bulk crystal in our DFT code (4 atoms): 16 s on 16 vCPUs (AMD EPYC).", "HSE06 band edges of a bulk crystal in our DFT code (22 atoms): 13 s on 60 vCPUs (AMD EPYC).", "r²SCAN+rVV10 relaxation of a slab in our DFT code, 3 runs (96 to 206 atoms): 62 to 405 s each on 16 vCPUs (AMD EPYC).", "r²SCAN+rVV10 single point of a slab in our DFT code, 3 runs (96 to 206 atoms): 65 to 259 s each on 16 vCPUs (AMD EPYC)."]}